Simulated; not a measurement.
{"title": "Ordered monolayers of R–SiMe₂(NMe₂) (R = 1H,1H,2H,2H-perfluorodecyl) on α-quartz SiO₂(10-10) with 7.6 vicinal silanols per nm²", "method": "Plane-wave PAW DFT in VASP 6.6.1, at 0 K with no vibrations. rev-vdW-DF2 relaxed the structures, and r²SCAN+rVV10, optB88-vdW and BEEF-vdW are single points on those. The three vdW-DFs use VASP's recommended PAW datasets at 500 eV, and r²SCAN+rVV10 harder ones at 600 eV. The single points have real-space projectors, a dipole correction and on a metal a finer mesh of k-points than the relaxations. Smearing is Gaussian, of 0.15 eV on a metal and otherwise 0.03, and energies are extrapolated to none. At each density, rigid molecules with extended chains were packed from random starts, the learned potential PET-MAD-S with D3 relaxed and varied the best of those, and DFT relaxed the lowest few. The free molecule is the lowest of up to four conformers, with its chain extended.", "known_errors": "This kind of calculation missed our marks against measured monolayers, each of which was compared at its measured density, or else at the one with the lowest energy per molecule. For 33 layers the change of work function was off by 0.5 to 0.6 eV (69 to 87%, by the functional), mostly too negative, which is about as poor as guessing one value. Only 8 of those were measured from a clean face, and there rev-vdW-DF2 was off by 0.4 eV (56%). The tilts of 22 were off by 23° (109%), mostly too large. The thicknesses of 13 were off by 18%, and the densities of 18 by 19%, both mostly too small. The energies are unchecked. A second, harder search of 55 random layers found a packing over 0.1 eV lower for 3 of them, by up to 0.3 eV (16%). It moved their changes of work function, which depend strongly on the packing, by about 0.14 eV (12%) on average, and by up to 1.6 eV. Finer k-points moved 16 layers' energies by at most 0.02 eV (0.3% on average). The layer is a perfect crystal with at most three molecules in its cell, on a flat face. So small a cell can space the heads unevenly, which overstates a layer's crowding. A real layer has disordered chains, domains and pinholes, and may rebuild the face, as thiolates do on Cu, Ag and Au by binding adatoms. The search started from the stated form of the head, with acidic protons free to move, so another form may be lower. No barrier to forming the layer, or to its falling apart, was calculated. The energies leave out the entropy that a gas loses on binding, and any solvent, so they don't by themselves say which density forms. ", "face": {"name": "α-quartz SiO₂(10-10) with 7.6 vicinal silanols per nm²", "made": "The slab was cut from the bulk crystal, with six planes of Si. Its lowest layers are held at the bulk's places, and their cut bonds are capped with OH. Its top was annealed with the learned potential PET-MAD-S 1.6, and r²SCAN+rVV10 then chose among several forms. It keeps the lattice constants of r²SCAN+rVV10, and was relaxed again in each layer's own cell."}, "molecule": {"formula": "C₁₄H₁₆F₁₇NSi", "smiles": "CN(C)[Si](C)(C)CCC(F)(F)C(F)(F)C(F)(F)C(F)(F)C(F)(F)C(F)(F)C(F)(F)C(F)(F)F", "R": "1H,1H,2H,2H-perfluorodecyl"}, "equation": "O–H* + R–SiMe₂(NMe₂) → O–SiMe₂R* + HNMe₂", "notation": "* marks what is on the face, and a negative energy is downhill from the clean face and the gas. A tilt is from the face's normal, and the thickness runs from the clean face's highest atom to each molecule's highest, both other than H, and is averaged over the cell's molecules. The change of work function is that of the vacuum level over the face, against that under the slab. It leaves out band bending.", "layers": [{"molecules_per_nm²": 2.55, "area_per_molecule_Å²": 39.3, "molecules_in_the_cell": 2, "k_points": "2×3", "energy_of_the_equation_per_molecule_eV": {"rev-vdW-DF2": -1.16, "r²SCAN+rVV10": -1.37, "optB88-vdW": -1.73, "BEEF-vdW": -1.27}, "energy_per_area_in_rev-vdW-DF2_eV_per_nm²": -2.9, "change_of_work_function_eV": {"rev-vdW-DF2": 0.15, "r²SCAN+rVV10": 0.17, "optB88-vdW": 0.15, "BEEF-vdW": 0.16}, "tilt_of_each_tail_degrees": [42, 46], "thickness_Å": 12.0, "gauche_bonds_within_the_cell's_tails": 0, "each_molecule's_bonds_to_the_face_Å": ["Si–O 1.72", "Si–O 1.71"], "packings_relaxed_with_the_potential": 80, "DFT's_other_packings_above_it_eV_per_molecule": [0.04, 0.07]}], "structure_of_one_layer": {"molecules_per_nm²": 2.55, "cell_Å": [[-5.923, 9.413, 0.0], [-6.86, -2.353, 0.0], [0.0, 0.0, 48.0]], "atoms_Å": ["Si -5.68 5.18 2.17 held", "O -4.28 5.78 2.73 held", "O -6.79 5.11 3.33 held", "O -6.19 8.20 3.90 held", "Si -10.38 3.68 4.12 held", "Si -7.38 4.08 4.43 held", "O -10.62 5.20 4.66", "O -4.11 4.98 5.20", "O -7.62 4.86 5.83", "Si -3.70 3.98 6.40", "O -6.68 6.83 7.29", "O -5.02 3.84 7.34", "O -11.17 4.62 8.37", "Si -5.89 7.24 8.64", "Si -5.44 2.96 8.64", "O -6.08 8.82 8.98", "O -6.25 6.15 1.00 held", "H -7.20 6.33 1.06 held", "O -5.23 3.72 1.61 held", "H -5.88 3.17 1.15 held", "O -6.37 6.33 9.91", "O -5.22 3.91 9.96", "H -5.66 4.81 9.90", "Si -8.28 0.48 2.17 held", "O -6.88 1.07 2.73 held", "O -2.52 2.76 3.33 held", "O -8.79 3.49 3.90 held", "Si -6.12 1.33 4.12 held", "Si -3.12 1.72 4.43 held", "O -6.36 2.84 4.66", "O -6.63 0.31 5.29", "O -3.31 2.51 5.83", "Si -6.36 -0.78 6.48", "O -9.27 2.26 7.18", "O -7.73 -0.95 7.34", "O -6.93 2.31 8.48", "Si -8.53 2.61 8.59", "Si -1.28 0.56 8.68", "O -8.67 4.18 8.99", "O -8.85 1.44 1.00 held", "H -2.94 3.98 1.06 held", "O -0.97 1.36 1.61 held", "H -1.61 0.82 1.15 held", "O -9.15 1.66 9.78", "H -3.27 4.06 9.95", "O -1.34 1.49 9.99", "H -8.58 0.06 9.92", "Si -9.94 7.54 2.17 held", "O -8.54 8.13 2.73 held", "O -11.05 7.46 3.33 held", "O -4.53 1.14 3.90 held", "Si -7.78 8.39 4.12 held", "Si -11.64 6.43 4.43 held", "O -2.10 0.49 4.66", "O -8.33 7.36 5.25", "O -11.86 7.20 5.83", "Si -7.98 6.32 6.45", "O -5.16 -0.34 7.48", "O -9.28 6.23 7.42", "O -2.70 -0.22 8.39", "Si -4.25 0.16 8.72", "Si -9.75 5.37 8.72", "O -4.36 1.77 8.86", "O -4.59 -0.91 1.00 held", "H -5.53 -0.73 1.06 held", "O -9.49 6.07 1.61 held", "H -10.14 5.53 1.15 held", "O -4.70 -0.50 10.16", "O -9.83 6.26 10.07", "H -10.21 7.17 10.08", "Si -5.01 0.19 11.71", "C -3.67 1.38 12.25", "C -6.61 1.14 11.77", "C -5.14 -1.26 12.91", "C -6.19 -1.01 14.00", "C -6.19 -2.11 15.04", "F -5.03 -2.06 15.79", "F -6.21 -3.35 14.42", "C -7.40 -2.11 16.03", "F -8.55 -1.89 15.31", "F -7.25 -1.08 16.92", "C -7.59 -3.46 16.82", "F -8.14 -4.38 15.96", "F -6.37 -3.91 17.22", "C -8.52 -3.36 18.08", "F -9.60 -2.58 17.77", "F -7.82 -2.77 19.09", "C -9.04 -4.76 18.56", "F -10.04 -5.16 17.73", "F -8.01 -5.66 18.49", "C -9.58 -4.75 20.03", "F -10.23 -3.57 20.26", "F -8.53 -4.84 20.89", "C -10.58 -5.92 20.33", "F -11.78 -5.64 19.73", "F -10.08 -7.08 19.81", "C -10.87 -6.18 21.84", "F -11.87 -7.07 21.95", "F -11.24 -5.03 22.46", "F -9.78 -6.68 22.47", "H -3.79 2.36 11.76", "H -2.65 1.03 12.07", "H -3.79 1.54 13.34", "H -7.50 0.51 11.75", "H -6.70 1.89 10.97", "H -6.60 1.68 12.72", "H -4.15 -1.45 13.37", "H -5.40 -2.18 12.36", "H -7.20 -0.95 13.56", "H -6.02 -0.06 14.54", "Si -6.44 6.48 11.62", "C -4.68 6.44 12.22", "C -7.37 8.04 12.02", "C -7.31 4.92 12.23", "C -7.88 5.02 13.66", "C -8.16 3.64 14.22", "F -6.97 3.00 14.52", "F -8.82 2.85 13.29", "C -9.03 3.61 15.52", "F -10.06 4.49 15.38", "F -8.25 4.01 16.57", "C -9.65 2.21 15.86", "F -10.72 1.99 15.03", "F -8.72 1.23 15.63", "C -10.14 2.08 17.34", "F -10.69 3.28 17.72", "F -9.07 1.81 18.14", "C -11.22 0.97 17.56", "F -12.40 1.41 17.05", "F -10.83 -0.15 16.88", "C -11.43 0.59 19.07", "F -11.35 1.73 19.83", "F -10.43 -0.26 19.46", "C -12.81 -0.08 19.34", "F -13.78 0.87 19.24", "F -13.02 -1.05 18.39", "C -12.99 -0.75 20.74", "F -14.27 -1.14 20.87", "F -12.69 0.13 21.72", "F -12.20 -1.84 20.87", "H -4.10 7.33 11.91", "H -4.17 5.55 11.83", "H -4.65 6.38 13.32", "H -8.32 8.04 11.47", "H -6.80 8.94 11.72", "H -7.59 8.11 13.10", "H -6.57 4.11 12.17", "H -8.12 4.66 11.53", "H -8.81 5.61 13.67", "H -7.17 5.50 14.36"]}, "run_times": ["rev-vdW-DF2 relaxation of a molecule in VASP, with the learned potential PET-MAD-S choosing the steps, 4 runs (49 atoms): 867 to 4,683 s each on 32 vCPUs (AMD EPYC).", "single points of a molecule in VASP, in rev-vdW-DF2, optB88-vdW, BEEF-vdW (49 atoms): 1,238 s on 32 vCPUs (AMD EPYC).", "single points of a molecule in VASP, in r²SCAN+rVV10 (49 atoms): 1,118 s on 32 vCPUs (AMD EPYC).", "rev-vdW-DF2 relaxation of a molecule in VASP, with the learned potential PET-MAD-S choosing the steps (10 atoms): 458 s on 8 vCPUs (AMD EPYC).", "single points of a molecule in VASP, in rev-vdW-DF2, optB88-vdW, BEEF-vdW (10 atoms): 708 s on 8 vCPUs (AMD EPYC).", "single points of a molecule in VASP, in r²SCAN+rVV10 (10 atoms): 599 s on 8 vCPUs (AMD EPYC).", "search over packings with the learned potential PET-MAD-S and D3 (150 atoms): 1,193 s on 32 vCPUs (AMD EPYC).", "rev-vdW-DF2 relaxation in VASP, with the learned potential PET-MAD-S choosing the steps, 6 runs (72 to 150 atoms): 394 to 2,544 s each on 32 vCPUs (AMD EPYC, Intel Xeon).", "single points in VASP, in rev-vdW-DF2, optB88-vdW, BEEF-vdW, 2 runs (72 to 150 atoms): 863 to 1,599 s each on 32 vCPUs (AMD EPYC).", "single points in VASP, in r²SCAN+rVV10, 2 runs (72 to 150 atoms): 1,021 to 2,121 s each on 32 vCPUs (AMD EPYC).", "single points in VASP, in rev-vdW-DF2, with spin (150 atoms): 1,387 s on 32 vCPUs (AMD EPYC)."]}